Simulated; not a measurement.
{"title": "C dissolved in IrO₂, between its sites and at its vacancies", "series": ["C in conducting borides, oxides and phosphides, at vacancies", "C in conducting borides, oxides and phosphides, between the sites", "Light impurities in IrO₂, at Ir vacancies", "Light impurities in IrO₂, at O vacancies", "Light impurities in IrO₂, between the sites"], "method": "Plane-wave PAW DFT in VASP 6.6.1, in a neutral periodic cell of the ideal crystal, of fixed size, with no spin–orbit coupling. The supercells have no spin, though PBEsol tested the guest's main structures for a moment. The learned potentials PET-MAD-S 1.6 and PET-OMat-S 1.0 proposed structures and shaped the optimiser's steps, and give none of the values. r²SCAN relaxed them with quicker settings: a coarse 2×2×2 k-mesh, a smearing of 0.2 eV, a cutoff of 400 eV, and softer PAW datasets, some with fewer semicore shells. Those also gave the guest's force constants, by central differences with the host held still. Its final energies are single points at 500 eV, with the recommended or harder datasets, on a 5×5×5 mesh in the coarse mesh's density (Harris's energy), extrapolated from a smearing of 0.1 eV to none. For those each structure was given any symmetry that it had within 0.1 Å, and stretched to those datasets' lattice, which was relaxed at 800 eV. r²SCAN+rVV10, PBEsol and RPBE gave single points at those structures on the coarse mesh, stretched to each one's own lattice (for r²SCAN+rVV10 only to first order, by the pressure), and take r²SCAN's correction for the mesh and its force constants. Each relaxed its own gases and elements.", "search": "Each potential relaxed the guest from starts all over the crystal and within 2.8 Å of each vacancy, and shook the lowest forms. Forms with a neighbour of another element in the vacancy, and the guest at that neighbour's site, were also sought. r²SCAN screened the unlike low ones by single points, and relaxed the likeliest. A lower form can be missed, and the guest meets no other defect or guest. Twenty random cases were searched again, harder and from another seed but with the same potentials. They gave no lower interstitial, and one trap that was 0.04 eV lower. ", "definitions": "A solution energy is that of putting one guest atom in the crystal, in the lowest form found, and is positive where that costs energy. It's static unless it has the zero-point energies, of the guest and the gas alone. At a vacancy the guest may take the empty site or lie beside it, and the removed atom joins its own pure element (face-centred cubic Ir; O₂ gas), so those energies are lower in a crystal that is poor in that element, and the sites are not for one equilibrium. A binding energy is that gained when an interstitial guest meets a vacancy that is already there. A solubility is the guests per host atom in equilibrium with 1 bar of each named gas, for an ideal gas and guests that don't meet. Above about −2 it only says how far the guest's activity must fall for the solution to be dilute, and any compound that the guest forms with the host would cap it. Values at a temperature count the guest's own harmonic vibrations and its equivalent places, but not the host's vibrations, expansion, melting or changes of phase, which can be worth a decade or two. A relaxation volume is the defect's swelling of the crystal at a fixed shape: the rise in the cell's pressure times its volume, over the bulk modulus for an even scaling of the perfect crystal. A free crystal's can differ much where the crystal is anisotropic or its atoms shift under pressure, and a small one even in sign. The strain energy is roughly what the even swelling would release, and hasn't been taken off.", "known_errors": "We found no sound measurement for this sort of guest and host, so these values are unchecked. In tests, a still finer mesh moved solution and binding energies by up to 0.07 eV (6%) in eight cases, harder datasets at 600 eV by up to 0.04 eV (1%) in six, and a self-consistent density moved five solution energies by up to 0.03 eV (1%). Seventeen metals' vacancies were within 3% of a second program's. The fine mesh's own correction can be 0.6 eV (20 to 60%), so the other methods, which borrow it, aren't wholly independent. The cell's size wasn't tested. Relaxation volumes come from the coarse mesh, and were up to 12% off for five interstitials, and probably about 20% for copper's vacancy, though one doubtful test gave 50%.", "host": {"name": "IrO₂", "structure": "rutile", "space_group": "P4_2/mnm (136)", "r²SCAN lattice constants, Å": [4.505, 4.505, 3.177], "r²SCAN bulk modulus, under a uniform stretch with no relaxation, GPa": 307, "supercell": "144 sites, about 13 Å or more from their images", "formation energy, eV per atom": {"r²SCAN": -0.89, "r²SCAN+rVV10": -0.94, "PBEsol": -0.85, "RPBE": -0.58}, "r²SCAN mean Bader charges, e": {"Ir": 1.75, "O": -0.87}}, "forms": {"as an interstitial": {"solution energy, eV": {"from diamond": {"static": {"r²SCAN": 3.93, "r²SCAN+rVV10": 3.94, "PBEsol": 3.8, "RPBE": 3.57}}, "from CH₄, leaving H₂": {"static": {"r²SCAN": 5.28, "r²SCAN+rVV10": 5.16, "PBEsol": 5.1, "RPBE": 5.02}, "with zero-point energies": {"r²SCAN": 4.77, "r²SCAN+rVV10": 4.64, "PBEsol": 4.6, "RPBE": 4.52}}}, "agreement": "r²SCAN, r²SCAN+rVV10, PBEsol and RPBE put the static solution energy from diamond from 3.57 to 3.94 eV, a spread of 9% of r²SCAN's value.", "log₁₀ of the solubility in this form": {"under CH₄ and H₂": {"100 °C": {"r²SCAN": -61.2, "r²SCAN+rVV10": -59.6, "PBEsol": -58.9, "RPBE": -58.0}, "400 °C": {"r²SCAN": -31.5, "r²SCAN+rVV10": -30.6, "PBEsol": -30.4, "RPBE": -29.9}, "800 °C": {"r²SCAN": -17.5, "r²SCAN+rVV10": -16.9, "PBEsol": -16.9, "RPBE": -16.6}}}, "r²SCAN's lowest form": {"form": "The guest is on a site of O, 0.22 Å from its centre. An atom of O (1.3 Å from the guest) lies off the sites, or shares one.", "guest's nearest atoms' distances, Å": {"O": [1.26]}, "guest's Bader charge, e": 0.54, "guest's Bader volume, Å³": 6.9, "quanta of the guest's vibrations, meV": [62, 98, 147], "relaxation volume, Å³": 7.5, "strain energy of the fixed cell, eV": 0.04, "atoms around the guest (x y z from it, Å)": "O 0.25 1.24 0.00; Ir 0.65 -0.90 -1.60; Ir 0.65 -0.90 1.60; Ir -1.68 1.59 0.00; O 1.49 -1.78 0.00; O 2.07 0.51 -1.59; O 2.07 0.51 1.59; O -0.75 -2.25 -1.59; O -0.75 -2.25 1.59; O -2.46 0.61 -1.59; O -2.46 0.61 1.59; O -0.89 2.50 -1.64; O -0.89 2.50 1.64; O -0.20 0.03 3.16; O -0.20 0.03 -3.16; Ir 2.92 1.43 0.00; O -2.96 -1.66 0.00; O 1.67 2.99 0.00; Ir -1.61 -3.10 0.00"}, "other low forms": [{"static energy over that form, eV": {"r²SCAN": 0.11, "r²SCAN+rVV10": 0.12, "PBEsol": 0.33, "RPBE": 0.27}, "in r²SCAN": {"form": "The guest is on a site of O, 0.46 Å from its centre. An atom of O (1.3 Å from the guest) lies off the sites, or shares one.", "guest's nearest atoms' distances, Å": {"O": [1.26]}, "guest's Bader charge, e": 0.6, "guest's Bader volume, Å³": 7.1, "quanta of the guest's vibrations, meV": [50, 87, 154], "relaxation volume, Å³": 8.1, "strain energy of the fixed cell, eV": 0.04, "atoms around the guest (x y z from it, Å)": "O -0.62 -0.49 -0.98; Ir 1.01 -0.92 1.22; Ir -1.39 1.34 -0.47; Ir 0.98 -1.03 -2.13; O -2.25 0.47 1.17; O -0.55 2.25 1.16; O 1.82 -1.81 -0.45; O -0.39 -2.37 1.16; O 2.44 0.42 1.19; O 0.13 -0.07 2.79; O -0.45 2.15 -2.05; O 2.33 0.43 -2.03; O 1.80 2.64 -0.43; O -2.42 0.64 -2.07; O -0.34 -2.51 -2.09; Ir -1.31 1.30 2.75; O -2.71 -1.86 -0.44; Ir 3.22 1.28 -0.43"}}]}, "at the Ir vacancy": {"lone vacancy's formation energy, eV": {"r²SCAN": 3.89, "r²SCAN+rVV10": 3.99, "PBEsol": 3.05, "RPBE": 2.29}, "solution energy, with the making of the vacancy, eV": {"from diamond": {"static": {"r²SCAN": 2.45, "r²SCAN+rVV10": 2.53, "PBEsol": 2.41, "RPBE": 1.77}}, "from CH₄, leaving H₂": {"static": {"r²SCAN": 3.8, "r²SCAN+rVV10": 3.75, "PBEsol": 3.7, "RPBE": 3.22}, "with zero-point energies": {"r²SCAN": 3.32, "r²SCAN+rVV10": 3.26, "PBEsol": 3.23, "RPBE": 2.75}}}, "binding energy, eV": {"static": {"r²SCAN": 5.37, "r²SCAN+rVV10": 5.4, "PBEsol": 4.44, "RPBE": 4.1}, "with zero-point energies": {"r²SCAN": 5.34, "r²SCAN+rVV10": 5.37, "PBEsol": 4.41, "RPBE": 4.07}}, "agreement": "r²SCAN, r²SCAN+rVV10, PBEsol and RPBE put the static binding energy from 4.10 to 5.40 eV, a spread of 24% of r²SCAN's value.", "log₁₀ of the vacancies per host atom that would trap half of the guests": {"100 °C": {"r²SCAN": -72.5, "r²SCAN+rVV10": -73.0, "PBEsol": -60.0, "RPBE": -55.3}, "400 °C": {"r²SCAN": -40.2, "r²SCAN+rVV10": -40.5, "PBEsol": -33.4, "RPBE": -30.8}, "800 °C": {"r²SCAN": -25.1, "r²SCAN+rVV10": -25.3, "PBEsol": -21.0, "RPBE": -19.4}}, "in r²SCAN": {"form": "The guest lies 1.07 Å from the nearest site, which is one of Ir. Site with no atom of its own within 0.7 Å: Ir (1.1 Å from the guest).", "guest's nearest atoms' distances, Å": {"O": [1.31, 1.31, 1.31]}, "guest's Bader charge, e": 2.3, "guest's Bader volume, Å³": 2.9, "quanta of the guest's vibrations, meV": [81, 142, 144], "relaxation volume, Å³": -1.6, "strain energy of the fixed cell, eV": 0.0, "atoms around the guest (x y z from it, Å)": "O -0.10 -0.60 1.15; O -0.10 -0.60 -1.15; O 0.27 1.28 0.00; O 2.17 -1.40 0.00; O -1.98 1.00 1.63; O -1.98 1.00 -1.63; O -2.52 -1.35 0.00; Ir 1.23 -2.21 1.56; Ir 1.23 -2.21 -1.56; Ir 1.18 2.32 1.61; Ir 1.18 2.32 -1.61; O 0.37 -3.10 0.00; O 2.57 0.92 1.59; O 2.57 0.92 -1.59; Ir -1.12 0.15 3.10; Ir -1.12 0.15 -3.10; Ir 3.47 0.07 0.00"}}, "at the O vacancy": {"lone vacancy's formation energy, eV": {"r²SCAN": 3.6, "r²SCAN+rVV10": 3.71, "PBEsol": 3.5, "RPBE": 2.9}, "solution energy, with the making of the vacancy, eV": {"from diamond": {"static": {"r²SCAN": 2.95, "r²SCAN+rVV10": 3.09, "PBEsol": 2.97, "RPBE": 2.26}}, "from CH₄, leaving H₂": {"static": {"r²SCAN": 4.3, "r²SCAN+rVV10": 4.31, "PBEsol": 4.26, "RPBE": 3.71}, "with zero-point energies": {"r²SCAN": 3.77, "r²SCAN+rVV10": 3.77, "PBEsol": 3.75, "RPBE": 3.2}}}, "binding energy, eV": {"static": {"r²SCAN": 4.58, "r²SCAN+rVV10": 4.56, "PBEsol": 4.33, "RPBE": 4.21}, "with zero-point energies": {"r²SCAN": 4.6, "r²SCAN+rVV10": 4.57, "PBEsol": 4.35, "RPBE": 4.23}}, "agreement": "r²SCAN, r²SCAN+rVV10, PBEsol and RPBE put the static binding energy from 4.21 to 4.58 eV, a spread of 8% of r²SCAN's value.", "log₁₀ of the vacancies per host atom that would trap half of the guests": {"100 °C": {"r²SCAN": -61.9, "r²SCAN+rVV10": -61.6, "PBEsol": -58.6, "RPBE": -57.0}, "400 °C": {"r²SCAN": -34.2, "r²SCAN+rVV10": -34.0, "PBEsol": -32.4, "RPBE": -31.6}, "800 °C": {"r²SCAN": -21.2, "r²SCAN+rVV10": -21.2, "PBEsol": -20.3, "RPBE": -19.7}}, "in r²SCAN": {"form": "The guest is on a site of O, 0.0 Å from its centre.", "guest's nearest atoms' distances, Å": {"Ir": [1.89, 1.94, 1.94], "O": [2.43]}, "guest's Bader charge, e": -0.32, "guest's Bader volume, Å³": 9.2, "quanta of the guest's vibrations, meV": [70, 90, 112], "relaxation volume, Å³": 1.9, "strain energy of the fixed cell, eV": 0.0, "atoms around the guest (x y z from it, Å)": "Ir -1.33 -1.33 0.00; Ir 0.83 0.83 1.55; Ir 0.83 0.83 -1.55; O 1.72 1.72 0.00; O -0.53 2.26 1.58; O 2.26 -0.53 1.58; O -0.53 2.26 -1.58; O 2.26 -0.53 -1.58; O -2.26 -0.53 1.59; O -0.53 -2.26 1.59; O -2.26 -0.53 -1.59; O -0.53 -2.26 -1.59; O 0.00 0.00 3.16; O 0.00 0.00 -3.16; O -2.77 1.72 0.00; O 1.72 -2.77 0.00; Ir -1.40 3.12 0.00; Ir 3.12 -1.40 0.00"}}}, "run_times": ["a perfect crystal, relaxed in r²SCAN in VASP, 4 runs (1 to 6 atoms): 68 to 685 s each on 32 vCPUs (AMD EPYC, Intel Xeon).", "a perfect crystal, relaxed in PBEsol in VASP, 3 runs (1 to 6 atoms): 42 to 514 s each on 32 vCPUs (AMD EPYC).", "a perfect crystal, relaxed in RPBE in VASP, 3 runs (1 to 6 atoms): 35 to 470 s each on 32 vCPUs (AMD EPYC, Intel Xeon).", "a perfect crystal, relaxed in r²SCAN+rVV10 in VASP, 3 runs (1 to 6 atoms): 68 to 683 s each on 32 vCPUs (AMD EPYC).", "a reference gas, relaxed in r²SCAN in VASP, with its vibrations, 3 runs (2 to 5 atoms): 197 to 478 s each on 16 vCPUs (AMD EPYC).", "a reference gas, relaxed in PBEsol in VASP, with its vibrations, 3 runs (2 to 5 atoms): 195 to 297 s each on 16 vCPUs (AMD EPYC).", "a reference gas, relaxed in RPBE in VASP, with its vibrations, 3 runs (2 to 5 atoms): 90 to 297 s each on 16 vCPUs (AMD EPYC, Intel Xeon).", "a reference gas, relaxed in r²SCAN+rVV10 in VASP, with its vibrations, 3 runs (2 to 5 atoms): 550 to 2,214 s each on 16 vCPUs (AMD EPYC).", "single points in r²SCAN and r²SCAN+rVV10 in VASP, with Bader charges by critic2, and r²SCAN's levels on the fine mesh, 12 runs (143 to 145 atoms): 6,191 to 21,905 s each on 32 vCPUs (AMD EPYC, Intel Xeon).", "a PBEsol single point in VASP, on the coarse mesh, 12 runs (143 to 145 atoms): 1,061 to 1,893 s each on 16 vCPUs (AMD EPYC, Intel Xeon).", "a RPBE single point in VASP, on the coarse mesh, 12 runs (143 to 145 atoms): 1,316 to 2,190 s each on 16 vCPUs (AMD EPYC, Intel Xeon).", "a search for forms and paths with the learned potential PET-MAD-S 1.6, which only proposes structures (145 atoms): 7,410 s on 8 vCPUs (AMD EPYC).", "a search for forms and paths with the learned potential PET-OMat-S 1.0, which only proposes structures (145 atoms): 2,702 s on 8 vCPUs (AMD EPYC).", "the choice of the next runs, with any further paths from the learned potential PET-MAD-S 1.6, 8 runs: 2 to 683 s each on 4 vCPUs (AMD EPYC, Intel Xeon).", "a r²SCAN single point in VASP, to screen a proposed structure, 75 runs (144 to 145 atoms): 774 to 3,892 s each on 16 vCPUs (AMD EPYC, Intel Xeon).", "a r²SCAN relaxation in VASP, with the guest's force constants, 4 runs (144 to 145 atoms): 2,827 to 5,928 s each on 32 vCPUs (AMD EPYC, Intel Xeon).", "a r²SCAN search for a saddle in VASP, with the guest's force constants and a descent to its ends, 5 runs (145 atoms): 7,885 to 10,528 s each on 32 vCPUs (AMD EPYC, Intel Xeon).", "PBEsol single points in VASP, with and without spin, 4 runs (144 to 145 atoms): 2,044 to 4,142 s each on 16 vCPUs (AMD EPYC, Intel Xeon).", "a search for single sites' forms with the learned potential PET-MAD-S 1.6, which only proposes structures, 2 runs (143 atoms): 1,388 to 1,789 s each on 4 vCPUs (AMD EPYC).", "a search for single sites' forms with the learned potential PET-OMat-S 1.0, which only proposes structures, 2 runs (143 atoms): 1,031 to 1,312 s each on 4 vCPUs (AMD EPYC).", "a r²SCAN relaxation in VASP, 2 runs (143 atoms): 1,878 to 2,682 s each on 32 vCPUs (AMD EPYC).", "a search for the guest's forms at a vacancy with the learned potential PET-MAD-S 1.6, which only proposes structures, 4 runs (144 atoms): 254 to 434 s each on 8 vCPUs (AMD EPYC, Intel Xeon).", "a search for the guest's forms at a vacancy with the learned potential PET-OMat-S 1.0, which only proposes structures, 2 runs (144 atoms): 225 to 245 s each on 8 vCPUs (AMD EPYC, Intel Xeon)."]}